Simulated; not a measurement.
{"formula": "La6MnGe2S14", "space_group": "P3", "property": "altermagnetism and spin splitting", "method": {"name": "r²SCAN", "program": "dft", "known_error": "Its classing of a given order agreed with a second analysis for all 137 antiferromagnets in our tests, so it is as sure as the calculated order and structure."}, "notes": ["The remaining notes are on the crystal's structure and ground state.", "r²SCAN can choose the wrong magnetic order, or give one to a crystal that really has none."], "caution": "The crystal's structure or ground state is in some doubt; see the notes after the results.", "structure": {"cell": {"a": 10.392, "c": 5.843}, "sites": [["La", "3d", 0.1245, 0.3567, 0], ["La", "3d", 0.3563, 0.2307, 0.5061], ["Mn", "1a", 0, 0, 0.2395], ["Ge", "1b", "1/3", "2/3", 0.5827], ["Ge", "1c", "2/3", "1/3", 0.0909], ["S", "1b", "1/3", "2/3", 0.2103], ["S", "1c", "2/3", "1/3", 0.7178], ["S", "3d", 0.0864, 0.2436, 0.4753], ["S", "3d", 0.1089, 0.5883, 0.732], ["S", "3d", 0.2435, 0.1595, 0], ["S", "3d", 0.5216, 0.1084, 0.2381]], "relaxed_in": "r²SCAN", "starting_structure": "a guess, made by putting other elements into another crystal's structure, and relaxing or resizing it with learned potentials"}, "values": {"is_altermagnet": false, "largest_spin_moment_within_a_sphere_μB": 4.33}, "ground_state": {"method": "r²SCAN", "program": "dft", "energy_above_hull_meV_per_atom": 0, "magnetic_order": "antiferromagnetic"}, "notes_on_the_results": {"notes": ["In the calculated order, spins are opposed in all of the Mn–Mn pairs at 5.84 Å. The real crystal's pattern can be another.", "It isn't an altermagnet, since a translation takes one spin's atoms to the other's, which makes the two spins' bands the same at every k-point. None of the orders that were searched is one.", "The remaining notes are on the crystal's structure and ground state.", "Without a U, the gap in r²SCAN of a compound with moments on an open d shell can be several times too narrow."]}}